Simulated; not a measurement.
{"property": "cleavage", "host": "Ga2O3", "host_structure": "β-gallia-type", "plane": "(-2 0 1)", "series": ["The cleavage of β-gallia-type Ga2O3", "The cleavage of β-gallia-type crystals on (-2 0 1)"], "definition": "The work of separation is the energy to part the crystal at a cut, per unit area, and so is the sum of the two new faces' energies. The rigid one moves the two sides apart with no atom relaxed, and the traction is its slope with the opening. The rigid values are those of the cut that is given, which of those that were tried is the weakest rigidly, without spin. The relaxed ones are those of the slab's own cut, which relaxes lower, and to which any reconstruction, or start that names no cut, belongs. The lowest work also counts any wider cell that was searched. Griffith's toughness is the stress intensity at which a sharp mode-I crack on this plane releases the lowest work, by anisotropic elasticity in plane strain. It is given as a range over the directions of the crack's front. It leaves out lattice trapping and plastic flow, so a ductile metal's real toughness is far higher. The z axis is the plane's normal, so a slab's upper face is (-2 0 1).", "method": "r²SCAN in VASP 6.6.1 (a patched build), on 40 atoms that are 18.8 Å thick, in a cell of 3.04 × 7.54 Å at 78°, with about 12.5 Å of vacuum once they're apart. The learned potential PET-MAD ranked 21 cuts of the plane's own cell, and searched the lowest for other forms, in 102 relaxations from shakes and bursts of heat. It searched 2 doubled cells likewise, for reconstructions and stepped cuts, in 570 more. r²SCAN then relaxed the starts that are listed, and every value and structure here is DFT's. No atom was added or removed, and a reconstruction of a longer period would be missed. Forms in which N or O pairs as in a molecule were left out, where there was any other. Proposed forms in which a layer peels off were left out, since in a metastable crystal they begin another phase. So were clean faces on which the search's heat or hard shakes had put an atom on another element's site, or sunk one metal below another, which takes diffusion. The slab's middle, with 10 of its atoms, was held as in the crystal. The rest was relaxed on 9 k-points, and the energy is on 27 k-points, with Gaussian smearing of 0.07 eV and, where its faces differ, a dipole correction. A relaxation had that only if the slab has a gap and its two vacuum levels differ by over 1 eV. The closed cell has the same points in the plane, and its cut was opened by lengthening its third vector. All values are from plane waves to 600 eV and the PAW datasets Ga_h and O_GW_new. Stresses were corrected for the basis's Pulay stress. Moments, parallel on each face, were tried on the atoms that lose bonds, in the rigid cut and in any low slab with a gap under 0.6 eV. A magnetic state is given if it's over 4 meV lower, so where moments are just setting in, a traction can be too high by a few per cent of the peak. PBEsol and r²SCAN+rVV10 repeated the key energies, and the traction at r²SCAN's peak, as single points on its structures, strained to their own lattices, but for r²SCAN+rVV10, which is on r²SCAN's. HSE06 repeated the relaxed work on the unstrained structures and 9 k-points, with r²SCAN's change to the finer mesh added. The other functionals had the starting moments of r²SCAN's magnetic states, and tried no others. Bader's charges are from critic2. Neighbours are listed out to 2.25 Å, or to 1.22 times the nearest one's distance if that is more, and gaps are those on the k-mesh. There is no spin–orbit coupling, zero-point motion or temperature.", "known_errors": "On the cases calculated so far, the main method missed its check against published measurements, most of them taken from abstracts or at second hand: Griffith's toughness was off by 31% (0.18 MPa√m) at the median of 37 measured planes of brittle crystals, and too low in 25, and the order was right in 92% of the pairs whose measurements differ by over 30%. The plane of lowest toughness was one that is seen to cleave most readily in 36 of 47 crystals. In a sample of planes, a finer k-mesh or a thicker slab moved the work by under 1%, but by 3% where a face reconstructs deeply. Single points in a second code, our DFT code, on the same structures gave most works within 2%, and all within about 4%. With dispersion a slab still attracts its images: twice the vacuum raised such functionals' works by up to 0.013 J/m², which is 3% of a layered crystal's. A harder search of the wider cells was then added wherever a wider form competes, except in metallic elements, but such a plane may have a still lower one. The traction is that of the cut of the lowest rigid work, and on the learned potential another cut's peak is over 10% lower in 4% of planes.", "rigid_work_of_separation_J_per_m2": {"r2SCAN": 5.09, "PBEsol": 4.62, "r2SCAN+rVV10": 5.47}, "relaxed_work_of_separation_J_per_m2": {"r2SCAN": 1.893, "PBEsol": 1.569, "r2SCAN+rVV10": 2.28, "HSE06": 1.685}, "agreement_on_the_lowest_work": "The methods span 0.711 J/m², or 38% of their mean size.", "peak_traction_GPa": {"r2SCAN": 35.7, "PBEsol": 33.0, "r2SCAN+rVV10": 37.1}, "agreement_on_the_traction": "The methods span 4.1 GPa, or 12% of their mean size.", "opening_at_the_peak_r2SCAN_ang": 0.45, "Griffith_toughness_r2SCAN_MPa_sqrt_m": [0.64, 0.66], "stiffness_along_the_normal_r2SCAN_GPa": 294, "cut": {"bonds_broken_in_the_cell": "2 Ga–O of 1.87 Å", "outermost_atoms": "1 Ga on both faces", "gap_between_its_atomic_planes_ang": 1.07, "bonds_broken_per_nm2": 8.9, "rigid_work_per_broken_bond_r2SCAN_eV": 3.57}, "perfect_crystal_r2SCAN": {"space_group": "C2/m (12)", "conventional_cell_to_which_the_indices_refer": {"a_ang": 12.273, "b_ang": 3.045, "c_ang": 5.818, "beta": 103.79}, "gap_eV": 2.96, "atoms": [{"element": "Ga", "neighbours_ang": "3 O at 1.840, 1 O at 1.871", "bader_charge_e": 1.92}, {"element": "O", "neighbours_ang": "2 Ga at 1.841, 1 Ga at 1.941", "bader_charge_e": -1.3}, {"element": "O", "neighbours_ang": "1 Ga at 1.837, 2 Ga at 1.947", "bader_charge_e": -1.3}, {"element": "O", "neighbours_ang": "1 Ga at 1.871, 1 Ga at 2.016, 2 Ga at 2.078", "bader_charge_e": -1.31}, {"element": "Ga", "neighbours_ang": "3 O at 1.945, 1 O at 2.016, 2 O at 2.078", "bader_charge_e": 2.0}]}, "rigid_opening_r2SCAN": {"columns": ["opening_ang", "energy_J_per_m2", "traction_GPa", "gap_eV", "largest_moment_muB"], "rows": ["0 | 0.0 | 0.03 | 2.96 | –", "0.15 | 0.205 | 24.2 | 2.88 | –", "0.3 | 0.648 | 33.6 | 2.75 | –", "0.45 | 1.172 | 35.7 | 2.59 | –", "0.6 | 1.697 | 33.9 | 2.29 | –", "0.8 | 2.34 | 29.9 | 1.82 | –", "1.05 | 3.014 | 24.1 | 1.29 | –", "1.4 | 3.718 | 16.9 | 0.69 | –", "1.9 | 4.354 | 9.28 | 0.12 | –", "2.6 | 4.784 | 3.92 | 0.0 | –", "3.6 | 4.982 | 0.95 | 0.08 | 0.14", "apart | 5.086 | – | 0.0 | 0.18"]}, "starts_on_the_coarser_mesh_r2SCAN": [{"start": "the rigid cut", "work_J_per_m2": 1.89, "ended": "as the one given"}, {"start": "the rigid cut", "cut": {"bonds_broken_in_the_cell": "2 Ga–O of 1.87 Å", "outermost_atoms": "1 Ga on both faces", "gap_between_its_atomic_planes_ang": 1.07}, "work_J_per_m2": 2.14}, {"start": "a shake of the best", "work_J_per_m2": 1.89}], "relaxed_slab_r2SCAN": {"its_own_cut": {"bonds_broken_in_the_cell": "4 Ga–O of 1.95 Å, 2 Ga–O of 2.02 Å", "outermost_atoms": "1 Ga on both faces", "shape": "the sides interlock by 0.03 Å"}, "slab_gap_eV": 2.98, "ionisation_energy_of_the_highest_filled_level_which_may_be_a_surface_state_eV": 7.53, "outermost_atoms_of_either_face": [{"element": "O", "depth_ang": 0.0, "moved_outwards_ang": 0.27, "moved_sideways_ang": 0.8, "neighbours_ang": "2 Ga at 1.797, 1 Ga at 2.110", "bader_charge_e": -1.25}, {"element": "O", "depth_ang": 0.42, "moved_outwards_ang": 0.07, "moved_sideways_ang": 1.0, "neighbours_ang": "1 Ga at 1.838, 2 Ga at 1.880", "bader_charge_e": -1.28}, {"element": "Ga", "depth_ang": 0.5, "moved_outwards_ang": -1.26, "moved_sideways_ang": 0.64, "neighbours_ang": "2 O at 1.797, 1 O at 1.838, 1 O at 1.940", "bader_charge_e": 1.89}, {"element": "O", "depth_ang": 0.87, "moved_outwards_ang": -0.59, "moved_sideways_ang": 1.0, "neighbours_ang": "1 Ga at 1.803, 2 Ga at 1.950", "bader_charge_e": -1.26}, {"element": "Ga", "depth_ang": 1.22, "moved_outwards_ang": -0.15, "moved_sideways_ang": 0.89, "neighbours_ang": "1 O at 1.803, 2 O at 1.880, 1 O at 1.899", "bader_charge_e": 1.9}], "structure": {"cell_ang": [[3.045, 0.0, 0.0], [1.522, 7.382, 0.0], [0.0, 0.0, 31.3]], "atoms_ang": ["Ga 0.000 -7.221 8.687", "O 0.000 -13.276 9.288", "O 0.000 -8.513 10.074", "O 0.000 -18.239 9.874", "Ga 0.000 -12.504 7.508", "Ga 0.000 -11.935 10.779", "O 0.000 -5.938 7.012", "O 0.000 -15.519 7.884", "O 0.000 -10.667 7.430", "Ga 0.000 -17.289 8.230", "Ga 0.000 -10.310 13.843", "O 0.000 -16.831 14.418", "O 0.000 -11.972 14.625", "O 0.000 -21.759 14.640", "Ga 0.000 -16.566 11.075", "Ga 0.000 -15.347 15.670", "O 0.000 -10.214 11.993", "O 0.000 -20.009 11.774", "O 0.000 -15.068 12.266", "Ga 0.000 -21.564 12.762", "Ga 0.000 -13.794 18.552", "O 0.000 -20.290 19.048", "O 0.000 -15.350 19.540", "O 0.000 -25.144 19.321", "Ga 0.000 -20.011 15.644", "Ga 0.000 -18.792 20.239", "O 0.000 -13.599 16.675", "O 0.000 -23.386 16.689", "O 0.000 -18.528 16.896", "Ga 0.000 -25.048 17.472", "Ga 0.000 -18.070 23.085", "O 0.000 -24.691 23.884", "O 0.000 -19.839 23.431", "O 0.000 -29.420 24.302", "Ga 0.000 -23.423 20.536", "Ga 0.000 -22.855 23.806", "O 0.000 -17.119 21.440", "O 0.000 -26.845 21.241", "O 0.000 -22.083 22.027", "Ga 0.000 -28.137 22.627"]}}, "run_times": ["r²SCAN relaxation of the crystal, in VASP (10 atoms): 668 s on 32 vCPUs (AMD EPYC).", "a search of cuts and their faces on the learned potential PET-MAD (40 atoms): 364 s on 16 vCPUs (AMD EPYC).", "r²SCAN relaxation of a slab, in VASP, 2 runs (40 atoms): 4,424 to 8,275 s each on 32 vCPUs (AMD EPYC).", "r²SCAN relaxation of a slab, from a shake, in VASP (40 atoms): 3,018 s on 32 vCPUs (AMD EPYC).", "r²SCAN single point of a slab, in VASP, 5 runs (40 atoms): 346 to 2,398 s each on 32 vCPUs (AMD EPYC).", "r²SCAN single point of the closed cell, in VASP, 2 runs (40 atoms): 147 to 286 s each on 32 vCPUs (AMD EPYC, Intel Xeon).", "r²SCAN single point of a partly opened cut, in VASP, 10 runs (40 atoms): 319 to 5,140 s each on 32 vCPUs (AMD EPYC, Intel Xeon).", "PBEsol relaxation of the crystal, in VASP (10 atoms): 133 s on 32 vCPUs (AMD EPYC).", "PBEsol single point of the closed cell, in VASP (40 atoms): 98 s on 32 vCPUs (AMD EPYC).", "PBEsol single point of a slab, in VASP, 3 runs (40 atoms): 457 to 846 s each on 32 vCPUs (AMD EPYC, Intel Xeon).", "PBEsol single point of a partly opened cut, in VASP (40 atoms): 130 s on 32 vCPUs (Intel Xeon).", "r²SCAN+rVV10 single point of the closed cell, in VASP (40 atoms): 336 s on 32 vCPUs (AMD EPYC).", "r²SCAN+rVV10 single point of a slab, in VASP, 3 runs (40 atoms): 647 to 2,222 s each on 32 vCPUs (AMD EPYC).", "r²SCAN+rVV10 single point of a partly opened cut, in VASP (40 atoms): 325 s on 32 vCPUs (AMD EPYC).", "HSE06 single point of the closed cell, in VASP (40 atoms): 5,594 s on 32 vCPUs (AMD EPYC).", "HSE06 single point of a slab, in VASP (40 atoms): 4,213 s on 32 vCPUs (AMD EPYC).", "a search of faces in a wider cell on the learned potential PET-MAD, 2 runs (80 atoms): 1,946 to 2,092 s each on 16 vCPUs (AMD EPYC).", "r²SCAN phonons and stiffness of the unstrained crystal, in VASP (30 atoms): 4,075 s on 32 vCPUs (Intel Xeon)."]}